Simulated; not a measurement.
{"formula": "Pd6GaAs", "space_group": "P4/mmm", "property": "plasma frequency and Fermi velocity", "method": {"name": "r²SCAN", "program": "The DFT code and BoltzTraP2 26.3.1", "known_error": "In our tests on 28 metals, its plasma frequencies missed the measured ones by 13% in the median and were mostly too high, most of all in the magnets Fe and FeSn, at 1.7 and 2.6 times the measured."}, "notes": ["BoltzTraP2 interpolated the bands from 1085 irreducible k-points. The sums over the Fermi surface are at 300 K, without spin–orbit coupling. The plasma frequency is Drude's, unscreened. All electrons are taken to have one mean free path λ, which isn't calculated. Correlations that make electrons heavier are left out."], "values": {"plasma_frequency_eV": 2.19, "rms_fermi_velocity_1e5_m_per_s": 2.68, "resistivity_times_mean_free_path_1e-16_ohm_m2": 32.9, "lowest_plasma_frequency_eV": 1.98, "highest_plasma_frequency_eV": 2.29, "resistivity_times_mean_free_path_along_best_axis_1e-16_ohm_m2": 30.4, "resistivity_times_mean_free_path_along_worst_axis_1e-16_ohm_m2": 39.1}, "structure": {"cell": {"a": 3.892, "c": 7.842}, "sites": [["Pd", "1a", 0, 0, 0], ["Pd", "1b", 0, 0, 0.5], ["Pd", "4i", 0, 0.5, 0.2487], ["Ga", "1c", 0.5, 0.5, 0], ["As", "1d", 0.5, 0.5, 0.5]], "relaxed_in": "r²SCAN", "starting_structure": "a guess, made by putting other elements into a known structure and scaling its cell"}, "ground_state": {"method": "r²SCAN", "program": "dft", "energy_above_hull_meV_per_atom": 103, "magnetic_order": "none"}, "notes_on_the_results": {"notes": ["The plasma frequency is 2.29 eV in the ab plane and 1.98 along c, with a root mean square of 2.19. On their own k-mesh, these sums have 0.38 states per eV and atom at the Fermi level.", "The resistivity times λ is 30.4 × 10⁻¹⁶ Ω m² in the ab plane and 39.1 along c, with a harmonic mean of 32.9."]}, "run_times": {"this_property": ["r²SCAN single point with band energies, 2 runs (8 atoms, 384 k-points): 15 s (bands at 72 k-points) and 23 s (bands at 168 k-points) on 4 vCPUs (AMD EPYC).", "r²SCAN single point with band energies, 5 runs (8 atoms, 384 k-points): from 12 s (bands at 405 k-points) to 16 s (bands at 1,085 k-points) on 16 vCPUs (AMD EPYC), summing to 73 s.", "BoltzTraP2, band interpolation and Boltzmann transport, 4 runs (8 atoms, 6 bands): from 3 s (72 irreducible k-points) to 10 s (1,085 irreducible k-points) on 4 vCPUs (Intel Xeon), summing to 20 s.", "Together these used 23 vCPU-minutes."]}}